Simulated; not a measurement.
{"material": "amorphous Al₂₉Si₂₈Y₂₆Ta₁₇ oxide", "family": "silicate, aluminate and oxynitride glasses", "design": {"Al": 29, "Mg": 0, "Sr": 0, "La": 0, "Y": 26, "Sc": 0, "Ta": 17, "Ti": 0, "nitrogen": 0}, "nominal_atomic_percent": {"Al": 10.32, "Si": 9.96, "Y": 9.25, "Ta": 6.05, "O": 64.41}, "method": "One small cell of this glass, which a learned potential quenched from the melt. r²SCAN in the DFT code relaxed the atoms without spin, in a cell whose volume the potential had set, and HSE06 was run on the result. A gap lies between a cell's highest filled and lowest empty levels at Γ, so tail and defect states count. The formation energy is from the elements' crystals and O₂ and N₂ molecules, with no correction. The quench is many orders of magnitude faster than any real melt's, and the glass has no hydrogen or pores, so a deposited film may be denser or lighter. This composition may crystallise or unmix when it is really melted.", "check_against_measurements": "None of these values has been checked against measurements.", "atoms_in_the_cell": {"Al": 9, "O": 52, "Si": 7, "Ta": 5, "Y": 8}, "shows_crystalline_order": false, "formation_energy_ev_per_atom": -3.233, "r2scan_gap_ev": 3.728, "hse06_gap_ev": 4.842, "relaxation": {"converged": true, "steps": 12, "energy_change_ev": -0.141, "largest_force_left_ev_per_angstrom": 0.042}, "structure_from_the_learned_potential": {"cubic_cell_side_angstrom": 10.255, "positions_angstrom": {"Al": [[2.328, 2.092, 8.098], [3.856, 8.725, 9.21], [1.27, 6.983, 8.668], [7.522, 9.0, 4.657], [4.098, 5.67, 8.507], [5.056, 2.799, 9.342], [9.505, 2.618, 8.686], [5.043, 7.913, 6.569], [3.427, 0.992, 0.912]], "O": [[2.71, 4.88, 4.852], [5.389, 6.634, 7.732], [5.938, 5.266, 1.778], [5.483, 4.344, 8.618], [7.65, 1.948, 2.352], [7.341, 5.319, 6.171], [3.716, 5.612, 10.247], [3.225, 7.424, 2.721], [7.362, 5.923, 10.105], [8.473, 10.02, 5.734], [3.006, 7.343, 8.53], [1.826, 1.033, 1.692], [0.716, 6.983, 3.425], [6.704, 0.973, 7.409], [9.032, 1.652, 10.144], [2.956, 2.485, 3.521], [6.766, 9.879, 3.365], [3.0, 9.965, 10.068], [6.425, 7.951, 5.506], [10.014, 8.746, 1.563], [0.753, 3.349, 2.3], [1.794, 2.566, 6.448], [7.618, 2.178, 5.14], [0.406, 1.548, 4.075], [4.752, 9.378, 7.686], [3.685, 7.516, 5.525], [1.581, 0.506, 8.025], [4.762, 8.091, 0.398], [4.955, 0.736, 5.511], [0.861, 6.002, 7.236], [8.347, 3.912, 0.976], [8.381, 6.895, 7.912], [7.854, 4.954, 3.236], [8.435, 3.961, 8.369], [3.312, 4.822, 2.309], [5.049, 3.886, 4.142], [8.796, 6.536, 1.721], [0.796, 8.229, 5.738], [6.414, 2.229, 10.245], [0.348, 8.464, 8.959], [7.386, 9.132, 0.51], [0.73, 6.016, 10.023], [4.837, 0.485, 1.834], [10.189, 4.504, 5.362], [0.979, 2.882, 9.082], [3.551, 2.544, 0.04], [4.256, 1.774, 7.985], [2.936, 4.513, 7.8], [9.296, 1.617, 7.229], [5.828, 7.522, 2.652], [8.66, 7.857, 3.953], [2.278, 9.795, 4.312]], "Si": [[3.497, 4.028, 3.704], [7.615, 5.296, 1.501], [7.969, 1.196, 6.383], [5.123, 0.674, 7.084], [9.677, 7.599, 2.657], [7.813, 2.359, 0.785], [1.461, 2.018, 2.947]], "Ta": [[6.023, 9.17, 1.703], [1.616, 4.45, 6.324], [4.385, 6.432, 1.579], [2.231, 7.995, 4.39], [7.211, 5.352, 8.121]], "Y": [[9.424, 6.613, 5.929], [9.105, 3.244, 3.718], [8.881, 7.578, 9.996], [0.759, 0.281, 5.974], [6.264, 5.819, 4.351], [0.707, 10.251, 10.103], [5.816, 1.686, 3.744], [1.767, 4.311, 0.479]]}}, "structure_relaxed_by_dft": {"cubic_cell_side_angstrom": 10.255, "positions_angstrom": {"Al": [[2.37, 2.235, 8.217], [3.858, 8.704, 9.221], [1.271, 7.028, 8.622], [7.525, 8.995, 4.658], [4.086, 5.636, 8.507], [5.059, 2.792, 9.317], [9.474, 2.637, 8.682], [5.043, 7.914, 6.576], [3.408, 0.982, 0.888]], "O": [[2.735, 4.853, 4.868], [5.39, 6.602, 7.71], [5.933, 5.262, 1.763], [5.469, 4.352, 8.643], [7.65, 1.942, 2.345], [7.382, 5.318, 6.148], [3.663, 5.645, 10.253], [3.232, 7.404, 2.722], [7.362, 5.923, 10.089], [8.501, 10.01, 5.724], [3.014, 7.345, 8.5], [1.822, 1.05, 1.686], [0.707, 6.998, 3.452], [6.749, 0.935, 7.418], [8.999, 1.648, 10.124], [2.97, 2.49, 3.503], [6.737, 9.877, 3.384], [2.979, 9.911, 10.096], [6.428, 7.949, 5.512], [10.009, 8.712, 1.55], [0.737, 3.359, 2.309], [1.822, 2.557, 6.481], [7.592, 2.147, 5.138], [0.443, 1.553, 4.095], [4.773, 9.369, 7.714], [3.68, 7.532, 5.543], [1.586, 0.631, 8.113], [4.779, 8.082, 0.396], [4.969, 0.683, 5.523], [0.927, 6.027, 7.18], [8.331, 3.904, 0.952], [8.423, 6.862, 7.901], [7.851, 4.929, 3.225], [8.343, 3.933, 8.355], [3.319, 4.817, 2.308], [5.065, 3.885, 4.132], [8.805, 6.509, 1.718], [0.816, 8.285, 5.756], [6.379, 2.224, 0.007], [0.336, 8.501, 8.909], [7.361, 9.126, 0.567], [0.683, 6.076, 9.974], [4.83, 0.513, 1.809], [10.203, 4.472, 5.379], [0.907, 3.017, 9.082], [3.461, 2.503, 10.159], [4.322, 1.767, 7.963], [2.904, 4.426, 7.887], [9.318, 1.637, 7.201], [5.836, 7.512, 2.654], [8.644, 7.834, 3.956], [2.327, 9.802, 4.316]], "Si": [[3.519, 4.021, 3.694], [7.611, 5.292, 1.478], [7.993, 1.176, 6.376], [5.166, 0.656, 7.092], [9.674, 7.583, 2.663], [7.793, 2.355, 0.78], [1.463, 2.036, 2.941]], "Ta": [[5.999, 9.17, 1.733], [1.619, 4.411, 6.314], [4.38, 6.441, 1.577], [2.227, 8.021, 4.414], [7.196, 5.375, 8.094]], "Y": [[9.453, 6.601, 5.916], [9.091, 3.204, 3.723], [8.896, 7.555, 10.001], [0.812, 0.299, 6.036], [6.295, 5.816, 4.346], [0.711, 10.23, 10.098], [5.804, 1.666, 3.755], [1.71, 4.392, 0.473]]}}, "run_times": ["a learned potential's quench at 7 K/ps in LAMMPS, 4 melts to a run, 4 runs (399 atoms): 3,452 to 3,499 s each on 4 vCPUs (AMD EPYC).", "a learned potential's quench of 6 small cells in LAMMPS (79 atoms): 179 s on 4 vCPUs (AMD EPYC).", "r²SCAN relaxation, 6 runs (78 to 81 atoms): 32 to 121 s each on 16 vCPUs (AMD EPYC, Intel Xeon).", "r²SCAN single point, 6 runs (78 to 81 atoms): 6 to 10 s each on 16 vCPUs (AMD EPYC).", "HSE06 single point, 6 runs (78 to 81 atoms): 15 to 25 s each on 16 vCPUs (AMD EPYC, Intel Xeon)."]}